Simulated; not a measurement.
{"series": "Cu clusters on Ta(110)", "what_changes": "the number of atoms", "about": "These values are gathered from the members' own records, and the series may have further members that aren't given here. A pair of members is compared in the methods that have both. The methods disagree on it if two put it in opposite orders, each by more than any stated margin, and it's otherwise too close to tell if one is within that margin. Signs are counted likewise. A percentage is null where the mean size is within the margin. Agreement between methods doesn't show that they're right.", "quantities": [{"quantity": "binding of the last atom, against a lone adatom, in eV", "methods_and_checks": ["Slab DFT in our DFT code, on the lowest flat and heaped clusters that a search with learned potentials and DFT found. Each semilocal method relaxed those, and any hybrid's or VASP's values are single points. A positive binding is a gain. One that breaks or much stretches a bond of the slab counts as reacted, and is used only where no other was found, or where most clusters react. A cluster is heaped if an atom sits on top of others, or stands over 1.2 Å above one and clearly further from the slab, so an upright one counts. Any other is called flat, and can be tilted, puckered or even three-dimensional. Either may be a saddle. This method missed our own marks against measurements. In r²SCAN+rVV10, dimers' binding on metals had a median error of 47% (0.09 eV; always guessing the measured median gives 34%), too strong in 6 of 14, with the right sign in 10 of 11 changes over 0.1 eV. Lone atoms' binding, nearly all on metals, had a median error of 26% (0.53 eV; always guessing the measured median gives 15%), too strong in 21 of 26, with the right sign in 48 of 62 changes over 0.1 eV. Whether the flat cluster of six is the lower gave the observed wetting in 50 of 59 pairs, and wrongly said 'wets' in 9 and 'does not wet' in 0, while guessing that metals alone are wetted gets 50. No nitride, silica or passivated face was among these. The search can miss a form's lowest cluster, and the slab, its mesh or a sheet's cell can be too small. A search of twice the effort from another seed, on 25 random pairs whose surface mostly stays intact, ended over 0.1 eV lower for 8 of 129 structures and as much higher for 1 (by at most 1.2 eV, or 11% of that one's binding against free atoms). It found 6 forms that the first hadn't, and missed 3. With a denser mesh (and a metal one layer thicker) or a wider sheet, the binding per atom of 12 clusters of four against free atoms moved by at most 0.09 eV (2%). Heaped less flat moved by at most 0.11 eV (10% of its mean size), but for one case whose new search missed the lowest heap, by 2.0 eV."], "members": [{"member": "2 atoms", "r²SCAN+rVV10": 0.1, "RPBE": 0.03, "PBEsol": 0.13}, {"member": "3 atoms", "r²SCAN+rVV10": 0.16, "RPBE": 0.08, "PBEsol": 0.18}, {"member": "4 atoms", "r²SCAN+rVV10": 0.14, "RPBE": 0.08, "PBEsol": 0.16}, {"member": "5 atoms", "r²SCAN+rVV10": 0.12, "RPBE": -0.06, "PBEsol": 0.19}, {"member": "6 atoms", "r²SCAN+rVV10": 0.22, "RPBE": 0.1, "PBEsol": 0.23}], "agreement": {"margin": 0.05, "all methods": {"on_each_member's_sign": {"agree": 3, "disagree": 1, "too_close_to_tell": 1}, "on_each_pair's_order": {"agree": 1, "disagree": 1, "too_close_to_tell": 8}}, "RPBE against r²SCAN+rVV10": {"on_each_member's_sign": {"agree": 3, "disagree": 1, "too_close_to_tell": 1}, "on_each_pair's_order": {"agree": 2, "disagree": 0, "too_close_to_tell": 8}, "mean_difference": -0.102, "mean_absolute_difference_as_percent_of_the_mean_size": 68.9, "mean_absolute_difference_in_changes_between_members_as_percent_of_their_mean_size": 103.6}, "PBEsol against r²SCAN+rVV10": {"on_each_member's_sign": {"agree": 5, "disagree": 0}, "on_each_pair's_order": {"agree": 2, "disagree": 0, "too_close_to_tell": 8}, "mean_difference": 0.03, "mean_absolute_difference_as_percent_of_the_mean_size": 20.3, "mean_absolute_difference_in_changes_between_members_as_percent_of_their_mean_size": 46.4}}}, {"quantity": "energy per atom over the bulk metal, in eV", "methods_and_checks": ["Slab DFT in our DFT code, on the lowest flat and heaped clusters that a search with learned potentials and DFT found. Each semilocal method relaxed those, and any hybrid's or VASP's values are single points. A positive binding is a gain. One that breaks or much stretches a bond of the slab counts as reacted, and is used only where no other was found, or where most clusters react. A cluster is heaped if an atom sits on top of others, or stands over 1.2 Å above one and clearly further from the slab, so an upright one counts. Any other is called flat, and can be tilted, puckered or even three-dimensional. Either may be a saddle. This method missed our own marks against measurements. In r²SCAN+rVV10, dimers' binding on metals had a median error of 47% (0.09 eV; always guessing the measured median gives 34%), too strong in 6 of 14, with the right sign in 10 of 11 changes over 0.1 eV. Lone atoms' binding, nearly all on metals, had a median error of 26% (0.53 eV; always guessing the measured median gives 15%), too strong in 21 of 26, with the right sign in 48 of 62 changes over 0.1 eV. Whether the flat cluster of six is the lower gave the observed wetting in 50 of 59 pairs, and wrongly said 'wets' in 9 and 'does not wet' in 0, while guessing that metals alone are wetted gets 50. No nitride, silica or passivated face was among these. The search can miss a form's lowest cluster, and the slab, its mesh or a sheet's cell can be too small. A search of twice the effort from another seed, on 25 random pairs whose surface mostly stays intact, ended over 0.1 eV lower for 8 of 129 structures and as much higher for 1 (by at most 1.2 eV, or 11% of that one's binding against free atoms). It found 6 forms that the first hadn't, and missed 3. With a denser mesh (and a metal one layer thicker) or a wider sheet, the binding per atom of 12 clusters of four against free atoms moved by at most 0.09 eV (2%). Heaped less flat moved by at most 0.11 eV (10% of its mean size), but for one case whose new search missed the lowest heap, by 2.0 eV."], "members": [{"member": "2 atoms", "r²SCAN+rVV10": -0.01, "RPBE": -0.24, "PBEsol": 0.02}, {"member": "3 atoms", "r²SCAN+rVV10": -0.04, "RPBE": -0.26, "PBEsol": -0.02}, {"member": "4 atoms", "r²SCAN+rVV10": -0.06, "RPBE": -0.27, "PBEsol": -0.03}, {"member": "5 atoms", "r²SCAN+rVV10": -0.06, "RPBE": -0.25, "PBEsol": -0.05}, {"member": "6 atoms", "r²SCAN+rVV10": -0.08, "RPBE": -0.26, "PBEsol": -0.06}], "agreement": {"margin": 0.04, "all methods": {"on_each_member's_sign": {"agree": 2, "disagree": 0, "too_close_to_tell": 3}, "on_each_pair's_order": {"agree": 0, "disagree": 0, "too_close_to_tell": 10}}, "RPBE against r²SCAN+rVV10": {"on_each_member's_sign": {"agree": 3, "disagree": 0, "too_close_to_tell": 2}, "on_each_pair's_order": {"agree": 0, "disagree": 0, "too_close_to_tell": 10}, "mean_difference": -0.206, "mean_absolute_difference_as_percent_of_the_mean_size": 412.0, "mean_absolute_difference_in_changes_between_members_as_percent_of_their_mean_size": null}, "PBEsol against r²SCAN+rVV10": {"on_each_member's_sign": {"agree": 2, "disagree": 0, "too_close_to_tell": 3}, "on_each_pair's_order": {"agree": 3, "disagree": 0, "too_close_to_tell": 7}, "mean_difference": 0.022, "mean_absolute_difference_as_percent_of_the_mean_size": 44.0, "mean_absolute_difference_in_changes_between_members_as_percent_of_their_mean_size": null}}}, {"quantity": "heaped less flat, for the whole cluster (positive if flat is lower), in eV", "methods_and_checks": ["Slab DFT in our DFT code, on the lowest flat and heaped clusters that a search with learned potentials and DFT found. Each semilocal method relaxed those, and any hybrid's or VASP's values are single points. A positive binding is a gain. One that breaks or much stretches a bond of the slab counts as reacted, and is used only where no other was found, or where most clusters react. A cluster is heaped if an atom sits on top of others, or stands over 1.2 Å above one and clearly further from the slab, so an upright one counts. Any other is called flat, and can be tilted, puckered or even three-dimensional. Either may be a saddle. This method missed our own marks against measurements. In r²SCAN+rVV10, dimers' binding on metals had a median error of 47% (0.09 eV; always guessing the measured median gives 34%), too strong in 6 of 14, with the right sign in 10 of 11 changes over 0.1 eV. Lone atoms' binding, nearly all on metals, had a median error of 26% (0.53 eV; always guessing the measured median gives 15%), too strong in 21 of 26, with the right sign in 48 of 62 changes over 0.1 eV. Whether the flat cluster of six is the lower gave the observed wetting in 50 of 59 pairs, and wrongly said 'wets' in 9 and 'does not wet' in 0, while guessing that metals alone are wetted gets 50. No nitride, silica or passivated face was among these. The search can miss a form's lowest cluster, and the slab, its mesh or a sheet's cell can be too small. A search of twice the effort from another seed, on 25 random pairs whose surface mostly stays intact, ended over 0.1 eV lower for 8 of 129 structures and as much higher for 1 (by at most 1.2 eV, or 11% of that one's binding against free atoms). It found 6 forms that the first hadn't, and missed 3. With a denser mesh (and a metal one layer thicker) or a wider sheet, the binding per atom of 12 clusters of four against free atoms moved by at most 0.09 eV (2%). Heaped less flat moved by at most 0.11 eV (10% of its mean size), but for one case whose new search missed the lowest heap, by 2.0 eV."], "members": [{"member": "3 atoms", "r²SCAN+rVV10": 1.92, "RPBE": 1.57, "PBEsol": 1.82}, {"member": "5 atoms", "r²SCAN+rVV10": 1.02, "RPBE": 0.91, "PBEsol": 0.95}, {"member": "6 atoms", "r²SCAN+rVV10": 1.03, "RPBE": 0.92, "PBEsol": 0.97}], "agreement": {"margin": 0.05, "all methods": {"on_each_member's_sign": {"agree": 3, "disagree": 0}, "on_each_pair's_order": {"agree": 2, "disagree": 0, "too_close_to_tell": 1}}, "RPBE against r²SCAN+rVV10": {"on_each_member's_sign": {"agree": 3, "disagree": 0}, "on_each_pair's_order": {"agree": 2, "disagree": 0, "too_close_to_tell": 1}, "mean_difference": -0.19, "mean_absolute_difference_as_percent_of_the_mean_size": 14.4, "mean_absolute_difference_in_changes_between_members_as_percent_of_their_mean_size": 26.7}, "PBEsol against r²SCAN+rVV10": {"on_each_member's_sign": {"agree": 3, "disagree": 0}, "on_each_pair's_order": {"agree": 2, "disagree": 0, "too_close_to_tell": 1}, "mean_difference": -0.0767, "mean_absolute_difference_as_percent_of_the_mean_size": 5.8, "mean_absolute_difference_in_changes_between_members_as_percent_of_their_mean_size": 4.4}}}]}